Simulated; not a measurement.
{"formula": "Sr2GeTe2S2", "space_group": "P2_1/m", "property": "orbital make-up of the electronic states", "method": {"name": "r²SCAN+rVV10, with Löwdin's projections of the states", "program": "our DFT code", "known_error": "In our tests on 61 crystals, our DFT code and VASP agreed within 0.05 eV on a centre and 1 point on a share nine times in ten, but another choice of orbitals often changes a share by 10 to 60% of itself, and typically moves a centre by 0.1 eV, or by 0.3 for an early metal's d and 0.7 for a metal's p."}, "notes": ["Our DFT code projects the states on free atoms' orbitals, made orthogonal by Löwdin's method, and our own script averages over energy, so counts and shares are approximate.", "A shell's centre is the mean energy of the middle 80% of its filled states, over all its element's atoms, and its marks are the means around their 10% and 90% points. Its count includes its share of the bonds, so a formally empty shell has one too.", "Energies are from the valence-band top, and states are counted down to −17 eV. A shell may have gaps between its marks, so its centre is a mean and needn't be a level. Weight in a distant band can pull a mark far out, and the centre too.", "The shares of the highest filled and the lowest empty state are means over any states that are degenerate with them. Those within 0.3 eV can differ, since a flatter band nearby can outweigh that state.", "The rest of the states lies in shells that aren't named, such as most elements' outer s, or in no orbital, as between the atoms. Most metals' empty p shells aren't projected on, so their neighbours' counts and shares take in part of that weight.", "The empty d shell of Sr is projected on for the shares, and not for the counts.", "The d shell of Sr is wide enough to take in part of the neighbours' states, so its weight in the filled states can be too high.", "These states are calculated without spin–orbit coupling, which would split Te 5p.", "The remaining notes are on the crystal's structure and ground state.", "Without spin–orbit coupling, a narrow gap in r²SCAN+rVV10 of a compound of Sb, Te, Hg or Tl can be too wide as well as too narrow."], "values": {"filled_shells": {"Ge 4s": {"electrons_per_atom": 1.3, "centre_eV": -10.08, "lower_mark_eV": -14.1, "upper_mark_eV": -6.8}, "Ge 4p": {"electrons_per_atom": 2.4, "centre_eV": null, "lower_mark_eV": null, "upper_mark_eV": -2.9}, "Te 5s": {"electrons_per_atom": 1.8, "centre_eV": -10.62, "lower_mark_eV": -11.4, "upper_mark_eV": -6.6}, "Te 5p": {"electrons_per_atom": 4.8, "centre_eV": -1.95, "lower_mark_eV": -4.5, "upper_mark_eV": -0.8}, "S 3p": {"electrons_per_atom": 5.0, "centre_eV": -3.03, "lower_mark_eV": -5.1, "upper_mark_eV": -1.6}}, "shares_within_0.3_eV_of_the_valence_band_top_percent": {"Te 5p": 84, "S 3p": 9, "Sr 4d": 3, "Ge 4p": 1, "the rest": 2}, "shares_within_0.3_eV_of_the_conduction_band_bottom_percent": {"Te 5p": 33, "Ge 4s": 24, "Sr 4d": 12, "S 3p": 11, "Ge 4p": 7, "Te 5s": 3, "the rest": 10}, "shares_of_the_highest_filled_state_percent": {"Te 5p": 86, "S 3p": 10, "Sr 4d": 3, "the rest": 1}, "shares_of_the_lowest_empty_state_percent": {"Te 5p": 30, "Ge 4s": 24, "Sr 4d": 14, "S 3p": 11, "Ge 4p": 7, "Te 5s": 3, "the rest": 11}}, "structure": {"cell": {"a": 7.213, "b": 6.843, "c": 8.517, "beta": 106.97}, "sites": [["Sr", "2e", 0.2187, 0.25, 0.0581], ["Sr", "2e", 0.19, 0.25, 0.5451], ["Ge", "2e", 0.7713, 0.25, 0.1885], ["Te", "2e", 0.6071, 0.25, 0.417], ["Te", "2e", 0.5932, 0.25, 0.882], ["S", "4f", 0.0176, 0.5025, 0.7599]], "relaxed_in": "r²SCAN+rVV10", "starting_structure": "a guess, made by putting other elements into a known structure and scaling its cell"}, "ground_state": {"method": "r²SCAN+rVV10", "program": "our DFT code", "energy_above_hull_meV_per_atom": 17, "magnetic_order": "none"}, "notes_on_the_results": {"notes": ["Part of Ge 4p lies far down, among the s bands, which pull its lower mark down to −12.3 eV, and can pull its centre too, which comes out at −5.98 eV, so neither is given as a value."]}, "run_times": {"this_property": ["Our DFT code, r²SCAN+rVV10 single point with density of states, 2 runs (14 atoms, 100 k-points, 448-point k-mesh for the density of states): 47 to 49 s each on 16 vCPUs (AMD EPYC).", "Of these, the runs added for the analysis of the shells (methods run: r²SCAN+rVV10) used 13 vCPU-minutes.", "Of these, the runs added for the analysis of the band edges (methods run: r²SCAN+rVV10) used 13 vCPU-minutes.", "A calculation may also rest on runs that weren't added for it."]}}